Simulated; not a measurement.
{"what": "the In 3d XPS line, atom by atom", "series": ["the In 3d line in this stack, by the atom's bonds and depth, with typical atoms of the commonest and the most unlike bondings"], "stack": "amorphous Al₂O₃ on bixbyite In₂O₃(001)", "model": "The clean cell has 230 atoms and is 10.2 × 10.2 Å in the plane. It repeats 15 Å of bixbyite In₂O₃ and 12 Å of amorphous Al₂O₃, with no vacuum. The periodic stack has 15 Å of bixbyite In₂O₃(001), at its own lattice, and 12 Å of amorphous Al₂O₃, with two abrupt interfaces and no hydrogen. The glass was melted and quenched between the crystal's faces, with springs to keep the crystal whole, on the learned potential NEP89, and then annealed on the learned potential PET-MAD, while a restraint kept the layers from polarising along the normal. This one was chosen from 8 that r²SCAN relaxed, by their energies, gaps, built-in fields and odd coordinations. r²SCAN aged it by keeping whichever of 140 local disturbances lowered it, and relaxed its atoms and its period. It is one model of many possible local structures. The disorder of so small a cell leaves a built-in field of about 0.5 V/nm in the film, in HSE06, which shifts its levels with depth.", "method": "XPS binding energies by ΔSCF in VASP 6.6.1, with plane waves to 420 eV and PAW potentials, in the screened hybrid HSE06, the meta-GGA r²SCAN and the GGA PBEsol, each self-consistent. A binding energy is the total energy with one core electron taken from one atom, less the ground state's, with the atoms held. The valence electrons relax about the hole. The hole is spherical and has no spin, and the other core electrons are frozen, so there are no multiplets, spin–orbit splittings, satellites or widths. The structures were relaxed beforehand in our DFT code's HSE06. The runs have the one k-point (¼, ¼, ¼). The electron leaves the cell, and the hole's periodic images are removed by this study's own solution of Komsa and Pasquarello's model, with the layers' calculated optical permittivities. That leaves a lone hole at its nearest interface, with the thick layer on each side going on for ever, and with any layer of under 8.5 Å between them as it is. No layer has free carriers. The PAW files are Al_GW, In_d and O. VASP's warning from BRMIX comes once, as a charged cell's run starts from neutral atoms' densities, and is harmless there. Where mixing didn't settle, a run went on by direct minimisation, and any error from FEXCP is that first try's.", "known_errors": "Against measurements, this study's HSE06 values (r²SCAN's at metals) were off on average by 0.32 eV (28.4%) in 55 shifts of atoms at interfaces or defects (with the right sign in 50 of the 51 of 0.3 eV or more), 0.33 eV (12.1%) in 16 shifts between layers (with the right sign in 16 of the 16 of 0.3 eV or more) and 0.42 eV (42% of a typical shift of 1 eV) in 38 lines counted from another element's or from a metal's Fermi level. Our marks are 25% with nine right signs in ten for each of the first two groups, and 0.5 eV for the third. By those, the first misses. Without GeO₂'s values, whose miss led us to change Ge's PAW file, the first group was 0.29 eV (26.6%) off, and the first misses. 49 more measured values have no calculated one. A measured peak's assignment to a bonding is itself often inferred, and some were measured on another shell, as Ga's and Ge's 3d. Of the shifts in the first two groups, In's 2 were 0.20 eV (41%) off, too small. As a test of the frozen core, HSE06's shifts between gas molecules were set against all-electron ΔSCF in PySCF: In 3d was, in one shift, within 0.01 eV (1%). In r²SCAN, a cell of twice the area moved six shifts in three clean stacks by up to 0.04 eV (4% of a shift of 1 eV), and a 4 × 4 mesh of k-points by up to 0.01. A shift between two layers includes this model's interface dipole. Its error can only be judged from the band offsets, which have the functional's own error too.", "conventions": "A shift is positive where the binding energy is higher, and counts from a layer's mean line in the clean stack: In 3d from that of the bixbyite In₂O₃. A mean line is that of the layer's regular inner atoms, with their mean initial state and the mean screening of up to three of them. A shift's initial-state part is that of the core's Kohn–Sham level in the ground state, and its final-state part is the rest, which comes from how the hole is screened. Each binding energy is calculated as a difference from the same line in a gas. A shift uses no measured value. The valence edge of bixbyite In₂O₃ is its bulk's, at the layer's middle in the clean stack, in each functional's own bands, and a crystal's includes spin–orbit coupling. Its distance from this cell's last filled level is our DFT code's, with r²SCAN's for PBEsol. A measurement from the Fermi level is higher by that level's height over the edge. An IAO charge is an atom's charge in our DFT code's intrinsic atomic orbitals, in HSE06, without the hole. Atoms keep their numbers in the clean stack. A depth counts from the plane that divides two layers, which an interface's own atoms can lie on either side of. Interface 1 is bixbyite In₂O₃(001) under amorphous Al₂O₃. Interface 2 is bixbyite In₂O₃(001) over amorphous Al₂O₃.", "mean_lines": [{"line": "In 3d", "layer": "bixbyite In₂O₃", "inner_atoms": 32, "of_which_a_hole_counts_in_the_mean": 3, "shift_eV": "the zero", "In 3d binding energy from the valence edge of bixbyite In₂O₃, less that of gaseous InCl₃ from the vacuum, eV": {"HSE06": -11.67, "r²SCAN": -11.04, "PBEsol": -10.78}, "standard_deviation_of_their_initial_state_shifts_in_PBEsol_eV": 0.08, "slope_of_the_layer's_initial_state_shifts_along_z_in_PBEsol_eV_per_nm": -0.09, "part of the line that is screening by the other layers, in the continuum model, eV": 0.03}], "atoms_with_a_hole": [{"atom": "In32", "place": "5.9 Å into the bixbyite In₂O₃ from interface 1", "bonds_angstrom": {"O52": 2.118, "O49": 2.151, "O83": 2.191, "O66": 2.207, "O68": 2.218, "O81": 2.24}, "iao_charge": 1.22, "In 3d shift, eV": {"HSE06": 0.04, "r²SCAN": 0.04, "PBEsol": 0.04}, "parts_of_PBEsol's_shift_eV": {"initial_state": 0.04, "final_state": 0.0}}, {"atom": "In7", "place": "1.0 Å into the bixbyite In₂O₃ from interface 2", "bonds_angstrom": {"O89": 2.151, "O185": 2.166, "O207": 2.17, "O96": 2.237, "O167": 2.323, "O108": 2.331}, "iao_charge": 1.27, "In 3d shift, eV": {"HSE06": 0.41, "r²SCAN": 0.41, "PBEsol": 0.37}, "parts_of_PBEsol's_shift_eV": {"initial_state": 0.29, "final_state": 0.08}}, {"atom": "In17", "place": "6.2 Å into the bixbyite In₂O₃ from interface 2", "bonds_angstrom": {"O59": 2.127, "O62": 2.15, "O77": 2.191, "O76": 2.213, "O52": 2.216, "O56": 2.222}, "iao_charge": 1.22, "In 3d shift, eV": {"HSE06": 0.0, "r²SCAN": 0.0, "PBEsol": 0.0}, "parts_of_PBEsol's_shift_eV": {"initial_state": 0.0, "final_state": 0.0}}, {"atom": "In18", "place": "6.2 Å into the bixbyite In₂O₃ from interface 2", "bonds_angstrom": {"O56": 2.172, "O78": 2.173, "O57": 2.178, "O50": 2.18, "O64": 2.185, "O76": 2.196}, "iao_charge": 1.22, "In 3d shift, eV": {"HSE06": -0.06, "r²SCAN": -0.06, "PBEsol": -0.05}, "parts_of_PBEsol's_shift_eV": {"initial_state": -0.06, "final_state": 0.01}}], "agreement_of_the_functionals_on_those_shifts": {"margin": 0.1, "all methods": {"on_each_atom's_sign": {"agree": 1, "disagree": 0, "too_close_to_tell": 3}, "on_each_pair's_order": {"agree": 3, "disagree": 0, "too_close_to_tell": 3}}, "r²SCAN against HSE06": {"on_each_atom's_sign": {"agree": 1, "disagree": 0, "too_close_to_tell": 3}, "on_each_pair's_order": {"agree": 3, "disagree": 0, "too_close_to_tell": 3}, "mean_difference": 0.0, "mean_absolute_difference_as_percent_of_the_mean_size": 0.0, "mean_absolute_difference_in_changes_between_atoms_as_percent_of_their_mean_size": 0.0}, "PBEsol against HSE06": {"on_each_atom's_sign": {"agree": 1, "disagree": 0, "too_close_to_tell": 3}, "on_each_pair's_order": {"agree": 3, "disagree": 0, "too_close_to_tell": 3}, "mean_difference": -0.0075, "mean_absolute_difference_as_percent_of_the_mean_size": 9.8, "mean_absolute_difference_in_changes_between_atoms_as_percent_of_their_mean_size": 10.3}}, "PBEsol's initial-state shifts of all the In atoms, with no hole": [{"layer": "bixbyite In₂O₃", "bonded_to": "five O", "atoms": 2, "mean_eV": 0.25, "range_eV": [0.22, 0.27]}, {"layer": "bixbyite In₂O₃", "bonded_to": "six O", "atoms": 46, "mean_eV": 0.03, "range_eV": [-0.21, 0.59]}], "median minutes for one hole on 32 CPUs, with each functional starting from the last one's orbitals": {"PBEsol": 3.5, "r²SCAN": 3.7, "HSE06": 22.4}, "run_times": ["single points of the ground state in VASP, in PBEsol, then r²SCAN, then HSE06 (230 atoms): 2,770 s on 32 vCPUs (AMD EPYC).", "single points with a core hole in VASP, in PBEsol, then r²SCAN, then HSE06, 4 runs (230 atoms): 1,552 to 2,506 s each on 32 vCPUs (AMD EPYC, Intel Xeon)."]}